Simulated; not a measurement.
{"formula": "Fr4KCl5", "space_group": "Immm", "property": "Bader charges", "method": {"name": "r²SCAN+rVV10, with Bader's analysis of the density", "program": "our DFT code", "known_error": "In our tests on over 100 crystals, our DFT code's and VASP's mean charges of an element differed by 0.01 e in the median, and by about 0.3 e at most, in perchlorates, where our DFT code's match a calculation with all the electrons."}, "notes": ["A Bader charge is not an oxidation state: in a salt it's usually smaller, and in an alloy it also counts how the atoms share the space.", "Our own script averages the atoms' charges, and gives any maximum of the density on a bond between two like atoms of a non-metal or metalloid to those atoms.", "The values leave out spin–orbit coupling.", "The remaining notes are on the crystal's structure and ground state.", "Nearly all the compounds of Fr from which the hull is built are copies of like elements' compounds, so a missing competing phase is likelier than usual.", "The gap of a halide in r²SCAN+rVV10 is typically 25 to 35% too narrow, by our tests.", "With spin–orbit coupling a gap in r²SCAN+rVV10 is usually too narrow, so it needn't be nearer the real one than the gap without."], "values": {"mean_charges_e": {"Fr": 0.86, "K": 0.87, "Cl": -0.86}, "mean_basin_volumes_Å3": {"Fr": 44.4, "K": 23.6, "Cl": 39.7}}, "structure": {"cell": {"a": 4.798, "b": 6.932, "c": 24.755}, "sites": [["Fr", "4i", 0, 0, 0.1913], ["Fr", "4i", 0, 0, 0.3997], ["K", "2a", 0, 0, 0], ["Cl", "2d", 0.5, 0, 0.5], ["Cl", "4j", 0.5, 0, 0.0843], ["Cl", "4j", 0.5, 0, 0.2943]], "relaxed_in": "r²SCAN+rVV10", "starting_structure": "a guess, made by putting other elements into another crystal's structure, with its cell estimated from like compounds, by learned potentials and a fit to DFT's volumes"}, "ground_state": {"method": "r²SCAN+rVV10", "program": "our DFT code", "energy_above_hull_meV_per_atom": 55, "magnetic_order": "none"}, "notes_on_the_results": {"notes": ["The basins leave out 3% of the cell, where the density is under 0.001 electrons per bohr³."]}, "run_times": {"this_property": ["Our DFT code, r²SCAN+rVV10 single point with Bader charges (10 atoms, 96 k-points): 63 s on 4 vCPUs (Intel Xeon)."]}}